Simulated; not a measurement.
{"series": "Ordered monolayers: R = undecyl; bare GaN(10-10); 3.04 molecules per nm²", "what_changes": "the head", "about": "These values are gathered from the members' own records, and the series may have further members that aren't given here. A pair of members is compared in the methods that have both. The methods disagree on it if two put it in opposite orders, each by more than any stated margin, and it's otherwise too close to tell if one is within that margin. Signs are counted likewise. A percentage is null where the mean size is within the margin. Agreement between methods doesn't show that they're right.", "quantities": [{"quantity": "the energy of the equation, per molecule, in eV", "methods_and_checks": ["Plane-wave PAW DFT in VASP 6.6.1, at 0 K with no vibrations. rev-vdW-DF2 relaxed the structures, and r²SCAN+rVV10, optB88-vdW and BEEF-vdW are single points on those. These calculations missed our marks against measured monolayers, as their changes of work function are off by 69 to 87%, mostly too negative, and their energies are unchecked. A second, harder search of 55 random layers found a packing over 0.1 eV lower for 3 of them, by up to 0.3 eV (16%). It moved their changes of work function, which depend strongly on the packing, by about 0.14 eV (12%) on average, and by up to 1.6 eV."], "members": [{"member": "R–COOH → RCOO* + H*", "rev-vdW-DF2": -4.2, "r²SCAN+rVV10": -4.48, "optB88-vdW": -4.68, "BEEF-vdW": -3.92}, {"member": "R–PO(OH)₂ → RPO₃H* + H*", "note": "Protons moved as it relaxed. In each cell the molecules have given 2 to the face, where by the equation they give 1. The values are of the relaxed structure.", "rev-vdW-DF2": -5.93, "r²SCAN+rVV10": -6.36, "optB88-vdW": -6.45, "BEEF-vdW": -5.47}], "agreement": {"margin": 0.1, "all methods": {"on_each_member's_sign": {"agree": 2, "disagree": 0}, "on_each_pair's_order": {"agree": 1, "disagree": 0}}, "r²SCAN+rVV10 against rev-vdW-DF2": {"on_each_member's_sign": {"agree": 2, "disagree": 0}, "on_each_pair's_order": {"agree": 1, "disagree": 0}, "mean_difference": -0.355, "mean_absolute_difference_as_percent_of_the_mean_size": 7.0, "mean_absolute_difference_in_changes_between_members_as_percent_of_their_mean_size": 8.7}, "optB88-vdW against rev-vdW-DF2": {"on_each_member's_sign": {"agree": 2, "disagree": 0}, "on_each_pair's_order": {"agree": 1, "disagree": 0}, "mean_difference": -0.5, "mean_absolute_difference_as_percent_of_the_mean_size": 9.9, "mean_absolute_difference_in_changes_between_members_as_percent_of_their_mean_size": 2.3}, "BEEF-vdW against rev-vdW-DF2": {"on_each_member's_sign": {"agree": 2, "disagree": 0}, "on_each_pair's_order": {"agree": 1, "disagree": 0}, "mean_difference": 0.37, "mean_absolute_difference_as_percent_of_the_mean_size": 7.3, "mean_absolute_difference_in_changes_between_members_as_percent_of_their_mean_size": 10.4}}}, {"quantity": "the change of work function, in eV", "methods_and_checks": ["Plane-wave PAW DFT in VASP 6.6.1, at 0 K with no vibrations. rev-vdW-DF2 relaxed the structures, and r²SCAN+rVV10, optB88-vdW and BEEF-vdW are single points on those. These calculations missed our marks against measured monolayers, as their changes of work function are off by 69 to 87%, mostly too negative, and their energies are unchecked. A second, harder search of 55 random layers found a packing over 0.1 eV lower for 3 of them, by up to 0.3 eV (16%). It moved their changes of work function, which depend strongly on the packing, by about 0.14 eV (12%) on average, and by up to 1.6 eV."], "members": [{"member": "R–COOH → RCOO* + H*", "rev-vdW-DF2": -1.16, "r²SCAN+rVV10": -1.14, "optB88-vdW": -1.16, "BEEF-vdW": -1.07}, {"member": "R–PO(OH)₂ → RPO₃H* + H*", "note": "Protons moved as it relaxed. In each cell the molecules have given 2 to the face, where by the equation they give 1. The values are of the relaxed structure.", "rev-vdW-DF2": 0.43, "r²SCAN+rVV10": 0.56, "optB88-vdW": 0.45, "BEEF-vdW": 0.61}], "agreement": {"margin": 0.3, "all methods": {"on_each_member's_sign": {"agree": 2, "disagree": 0}, "on_each_pair's_order": {"agree": 1, "disagree": 0}}, "r²SCAN+rVV10 against rev-vdW-DF2": {"on_each_member's_sign": {"agree": 2, "disagree": 0}, "on_each_pair's_order": {"agree": 1, "disagree": 0}, "mean_difference": 0.075, "mean_absolute_difference_as_percent_of_the_mean_size": 9.4, "mean_absolute_difference_in_changes_between_members_as_percent_of_their_mean_size": 6.9}, "optB88-vdW against rev-vdW-DF2": {"on_each_member's_sign": {"agree": 2, "disagree": 0}, "on_each_pair's_order": {"agree": 1, "disagree": 0}, "mean_difference": 0.01, "mean_absolute_difference_as_percent_of_the_mean_size": 1.3, "mean_absolute_difference_in_changes_between_members_as_percent_of_their_mean_size": 1.3}, "BEEF-vdW against rev-vdW-DF2": {"on_each_member's_sign": {"agree": 2, "disagree": 0}, "on_each_pair's_order": {"agree": 1, "disagree": 0}, "mean_difference": 0.135, "mean_absolute_difference_as_percent_of_the_mean_size": 17.0, "mean_absolute_difference_in_changes_between_members_as_percent_of_their_mean_size": 5.7}}}]}